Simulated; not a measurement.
{"series": "N₂ molecules in amorphous In–Ga oxide (In:Ga = 3:1)", "what_changes": "the site", "about": "These values are gathered from the members' own records, and the series may have further members that aren't given here. A pair of members is compared in the methods that have both. The methods disagree on it if two put it in opposite orders, each by more than any stated margin, and it's otherwise too close to tell if one is within that margin. Signs are counted likewise. A percentage is null where the mean size is within the margin. Agreement between methods doesn't show that they're right.", "quantities": [{"quantity": "the barrier of the lowest hop found at charge 0 (N₂ moves to another place), in eV"}, {"quantity": "the formation energy at charge 0, in eV", "methods_and_checks": ["Plane-wave PAW DFT in our DFT code, in periodic amorphous cells of about 72 metal atoms that a learned potential quenched and r²SCAN relaxed. r²SCAN found the structures, and the hybrids are single points there. DD-PBE0 has 1/ε∞ of exact exchange, and HISS is a double range-separated hybrid. Each site is an O that was chosen beside its cell's widest void. \"HSE06, relaxed\" is no single point, but has each structure converged again in HSE06. At each charge DFT relaxed starting structures about the site. Where a first round of those gave a form of the wanted sort, with an even number of electrons, a learned potential proposed more. The lowest form of that sort was taken, which needn't be the lowest in the cell. Where hops were searched, it then settled, step by step, into any lower minimum that it reaches with its charge kept, either over less than 0.2 eV or, if that minimum is no hop away, by a way no higher than its lowest hop. The film wasn't annealed about it. Only whole, neutral N₂ was searched. The first starts lay within about 3.5 Å of the chosen O, and were followed wherever they relaxed to. No dispersion correction was added, which would lower a molecule's energy in the film. Its turning and rattling are treated as harmonic vibrations, which is crude in a wide void. A formation energy counts from the free molecule at rest. A site that has no such form, as one that traps nothing, has no value. At 30 sites of ten such defects in three compositions, r²SCAN's search was repeated with up to twice the starts and other random shakes. Of their 55 forms, 51 kept their energy within 0.05 eV. The other four differed by 0.3 to 0.5 eV (20 to 35% of r²SCAN's mean gap), two each way, so a search can miss a lower form. In cells four times as large, relaxed again in r²SCAN at the lower cutoff and with no new search, 55 formation energies moved by 0.13 eV, and 39 levels by 0.12 (root mean squares; both about 9% of that gap). Those of charged added O, of two holes and of two trapped electrons moved by up to 0.5. At the same structures, 16 r²SCAN levels differed in VASP by 0.04 eV, and 47 formation energies by 0.08 (root mean squares; 3 and 6% of that gap). No energy or level of this defect in an amorphous film was compared with a measurement, so those and their trends with composition are unchecked."], "members": [{"member": "cell 1, site 112", "r²SCAN": 1.18, "HSE06": 1.57, "DD-PBE0": 1.55, "HSE06, relaxed": 1.57}, {"member": "cell 2, site 149", "r²SCAN": 1.19, "HSE06": 1.57, "DD-PBE0": 1.55, "HSE06, relaxed": 1.52}, {"member": "cell 3, site 104", "r²SCAN": 1.21, "HSE06": 1.53, "DD-PBE0": 1.51, "HSE06, relaxed": 1.53}, {"member": "cell 4, site 83", "r²SCAN": 1.53, "HSE06": 1.92, "DD-PBE0": 1.9, "HSE06, relaxed": 1.9}, {"member": "cell 5, site 119", "r²SCAN": 1.02, "HSE06": 1.42, "DD-PBE0": 1.39, "HSE06, relaxed": 1.42}, {"member": "cell 6, site 107", "r²SCAN": 1.49, "HSE06": 1.87, "DD-PBE0": 1.84, "HSE06, relaxed": 1.87}, {"member": "cell 7, site 178", "r²SCAN": 1.72, "HSE06": 2.09, "DD-PBE0": 2.06, "HSE06, relaxed": 2.08}, {"member": "cell 8, site 117", "r²SCAN": 1.48, "HSE06": 1.89, "DD-PBE0": 1.87, "HSE06, relaxed": 1.85}], "agreement": {"margin": 0.05, "all methods": {"on_each_member's_sign": {"agree": 8, "disagree": 0}, "on_each_pair's_order": {"agree": 21, "disagree": 0, "too_close_to_tell": 7}}, "HSE06 against r²SCAN": {"on_each_member's_sign": {"agree": 8, "disagree": 0}, "on_each_pair's_order": {"agree": 22, "disagree": 0, "too_close_to_tell": 6}, "mean_difference": 0.38, "mean_absolute_difference_as_percent_of_the_mean_size": 28.1, "mean_absolute_difference_in_changes_between_members_as_percent_of_their_mean_size": 10.5}, "DD-PBE0 against r²SCAN": {"on_each_member's_sign": {"agree": 8, "disagree": 0}, "on_each_pair's_order": {"agree": 22, "disagree": 0, "too_close_to_tell": 6}, "mean_difference": 0.356, "mean_absolute_difference_as_percent_of_the_mean_size": 26.3, "mean_absolute_difference_in_changes_between_members_as_percent_of_their_mean_size": 10.9}, "HSE06, relaxed against r²SCAN": {"on_each_member's_sign": {"agree": 8, "disagree": 0}, "on_each_pair's_order": {"agree": 22, "disagree": 0, "too_close_to_tell": 6}, "mean_difference": 0.365, "mean_absolute_difference_as_percent_of_the_mean_size": 27.0, "mean_absolute_difference_in_changes_between_members_as_percent_of_their_mean_size": 11.8}}}]}